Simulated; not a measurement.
{"property": "local vibrational modes of a defect", "host": "crystalline InGaZnO₄, with Ga and Zn ordered in rows", "formula": "InGaZnO4", "defect": "an interstitial H", "symbol": "H_i", "charge": "+1", "space_group_of_the_host": "P2/m", "series": ["Local modes of an interstitial atom in crystalline InGaZnO₄, with Ga and Zn ordered in rows", "Local modes of H_i in crystalline InGaZnO₄, with Ga and Zn ordered in rows, by charge", "Local modes of H_i(+1) across hosts"], "method": "Every value is calculated by DFT, and not measured, in the plane-wave PAW program VASP 6.6.1, and is in the meta-GGA r²SCAN unless it's under another method's name. The cell has 84 sites, on the lattice of r²SCAN in our DFT code, with one mean-value k-point, a cutoff of 500 eV and the PAW files Ga_d_GW, H_GW, In_d, O_GW_new and Zn_GW. Its charge has a uniform background, and its forces no correction for that. Each run began with a rough one in PBEsol, from neutral atoms, whose mismatch in charge can set off a BRMIX warning there. The form and spin that it starts from were the lowest at this charge in HSE06, in a search of many sites, shapes and spins in our DFT code, on an earlier build, in which this charge is stable for some Fermi levels. That leaves out states whose carrier spreads into the host's bands. Such a search misses a lower form in about 4% of cases. r²SCAN relaxed that start, and moved the light atom (H#1) by ±0.02 Å along three axes. The other force constants began as the perfect supercell's in r²SCAN, with guessed springs for new bonds. Those that a local mode needs were then calculated, by further moves along it, until at least 95% of it lay along calculated moves. That analysis is by our own code. To compare methods, the screened hybrid HSE06 and the GGAs PBEsol and RPBE were each set to relax the defect in that cell, and to move it there along the highest of those modes, up to three (only the highest of a degenerate set), allowing for a small change in their shape. All keep that one lattice. Each method's own would change its values. A stretch's anharmonic levels solve Schrödinger's equation on r²SCAN's curve along that mode alone. That leaves out its coupling to bends, rotation and the neighbours' own motion, which matters most for H between two atoms or in a strong hydrogen bond. There is no dispersion term, spin–orbit coupling, temperature or zero-point expansion of the lattice.", "lab_check": "For modes of H, r²SCAN passed a check against 43 measured lines, mostly stretches, in Si, Ge, III–V and II–VI compounds and oxides. Taking the anharmonic fundamental where one is given, it was 3.3% off on average and 12% at worst, and its changes between defects in one host were 15% off, with the right sign in all 61 that were over 3%. Ten of those stretches have only a harmonic value, which was 5% too high on average. With the same anharmonic shifts, HSE06 was about 4% off (mostly too high), PBEsol 6% (mostly too low) and RPBE 3%. Over both H and heavier atoms, 45 isotope shifts were 4.6% off. Most of the measured lines were read in abstracts, reviews and tables, and no mode in a gap of the host's bands was among them.", "known_error": "In 95 defects in oxides, nitrides and other crystals with wide gaps, a cell of about twice this size changed local modes by 0.5% on average and 2.6% at most, but for one that relaxed otherwise. A 2×2×2 k-mesh changed those of about 120 defects by 0.2% on average and 3% at most. Harder PAW files at 950 eV changed 115 defects' modes by 0.5% on average and 7% at most. Moving every atom changed three defects' by at most 0.2%. A mode near a band's edge can count as local in one cell and not in another, and one can be missed if it's weakly localised, above all in a gap, or if it lies mostly on a displaced neighbour. Under 1,000 cm⁻¹ HSE06's values, which come from its forces, are now and then rough. ", "definitions": "A local mode here lies outside the perfect crystal's phonon bands (over 1% above their top, or in a gap and 2.5% clear of them), and has at least 30% of its kinetic energy on the light atoms and their neighbours. The defect's other atoms may have modes of their own, which are given apart, and only where they were calculated and lie over 2% above the bands. The point group is that of the atoms within about 3 Å of the defect, to 0.05 Å. Modes that it makes degenerate are given as one, at their mean, since the cell's shape and its k-points can split them, and can lower the point group too. Wavenumbers are harmonic unless they're called anharmonic, and are for each element's commonest isotope. Whether a mode shows in infrared absorption or Raman scattering isn't calculated. A light atom's force constants and own wavenumbers are with every other atom held, along its three principal axes, and aren't lines of a spectrum. Its quartiles are those of the wavenumbers among which its kinetic energy along that axis is shared once all atoms move. Inside the host's bands these are rough, since they rest mostly on the perfect crystal's force constants, and are no sharp lines. A small v is a vacancy.", "structure_in_r²SCAN": {"shape": "One H lies between the sites, with 1 O at 0.97 Å.", "point_group": "C1, but within 0.15 Å of Cs", "atoms_Å": {"H#1": "0.000 0.000 0.000", "O#2": "0.107 0.031 0.963", "O#3": "-1.554 0.910 -1.088"}, "largest_force_left_eV/Å": 0.01}, "electrons_in_r²SCAN": {"net_spin_μB": 0, "least_gap_within_one_spin_at_the_k_point_eV": 2.85, "energies_of_other_net_spins_above_it_unrelaxed_eV": {"2 μB": 2.85}}, "top_of_the_host's_phonon_bands_in_r²SCAN": "697 cm⁻¹, from the force constants of a perfect cell of 168 sites. Those lack the long-range field of the longest longitudinal optical waves, which may lie higher, or in a gap. Without that field a gap among the optical bands can also close, and a mode in it then isn't listed.", "local_modes": [{"r²SCAN_wavenumber_cm⁻¹": 3652, "degeneracy": 1, "lies": "424% above the host's phonon bands", "motion": "It mainly stretches O#2–H#1.", "shares_of_its_kinetic_energy": {"H#1": 0.95, "O#2": 0.05}, "moves_for_a_longest_of_1": {"H#1": "-0.10 -0.03 -0.99", "O#2": "0.01 0.00 0.06"}, "changes_of_bonds_with_those_moves": {"H#1–O#2": 1.06}, "isotopes_in_r²SCAN": [{"change": "D in place of H at H#1", "wavenumber_cm⁻¹": 2652, "shift_cm⁻¹": -1000.3, "ratio_of_H's_to_D's": 1.377}, {"change": "¹⁸O in place of ¹⁶O at O#2", "wavenumber_cm⁻¹": 3642, "shift_cm⁻¹": -10.8}], "anharmonic_in_r²SCAN": {"fundamental_cm⁻¹": 3488, "change_from_the_harmonic_%": -4.5, "first_overtone_cm⁻¹": 6807, "fundamental_with_D_cm⁻¹": 2566, "ratio_of_H's_to_D's": 1.359, "change_in_O#2–H#1_in_Å_and_energy_in_eV": ["-0.251 2.917", "-0.126 0.500", "0.000 0.000", "0.126 0.277", "0.251 0.856", "0.377 1.518"]}, "by_method_cm⁻¹": {"r²SCAN": 3652, "HSE06": 3735, "PBEsol": 3427, "RPBE": 3541}, "methods'_range_as_%_of_their_mean": 8.6}, {"r²SCAN_wavenumber_cm⁻¹": 867, "degeneracy": 1, "lies": "24% above the host's phonon bands", "motion": "H#1 moves across its bond to O#2: a bend, or wag.", "shares_of_its_kinetic_energy": {"H#1": 0.9, "O#2": 0.05}, "moves_for_a_longest_of_1": {"H#1": "-0.86 -0.50 0.09", "O#2": "0.05 0.03 -0.02"}, "isotopes_in_r²SCAN": [{"change": "D in place of H at H#1", "no_value": "It then mixes with other modes, or no longer counts as local."}, {"change": "¹⁸O in place of ¹⁶O at O#2", "wavenumber_cm⁻¹": 865, "shift_cm⁻¹": -2.5}], "by_method_cm⁻¹": {"r²SCAN": 867, "HSE06": 876, "PBEsol": 843, "RPBE": 855}, "methods'_range_as_%_of_their_mean": 3.9}, {"r²SCAN_wavenumber_cm⁻¹": 713, "degeneracy": 1, "lies": "2% above the host's phonon bands, but so near them that the longest longitudinal optical waves, which the cell lacks, may reach it", "motion": "H#1 moves across its bond to O#2: a bend, or wag.", "shares_of_its_kinetic_energy": {"H#1": 0.73, "O#3": 0.03, "O#2": 0.03}, "moves_for_a_longest_of_1": {"H#1": "-0.49 0.87 0.03", "O#3": "-0.02 0.00 -0.05"}, "isotopes_in_r²SCAN": [{"change": "D in place of H at H#1", "no_value": "It then mixes with other modes, or no longer counts as local."}], "by_method_cm⁻¹": {"r²SCAN": 713, "HSE06": 722, "PBEsol": 712, "RPBE": 702}, "methods'_range_as_%_of_their_mean": 2.8}], "light_atoms_in_r²SCAN": [{"atom": "H#1", "neighbours_Å": {"O#2": 0.97}, "nearest_N_O_or_F_that_it_faces": "O#3, at 2.10 Å from it and 2.78 Å from O#2, with an angle of 126° at the H", "principal_axes": [{"axis": "-0.10 -0.03 -0.99", "force_constant_eV/Å²": 46.8, "own_wavenumber_cm⁻¹": 3555, "quartiles_cm⁻¹": [3650, 3650, 3650]}, {"axis": "-0.86 -0.50 0.10", "force_constant_eV/Å²": 2.58, "own_wavenumber_cm⁻¹": 834, "quartiles_cm⁻¹": [870, 870, 870]}, {"axis": "0.50 -0.87 -0.02", "force_constant_eV/Å²": 1.65, "own_wavenumber_cm⁻¹": 667, "quartiles_cm⁻¹": [680, 710, 710]}], "harmonic_zero_point_energy_saved_by_D_meV": 89}], "bonds_by_method_Å": {"H#1–O#2": {"r²SCAN": 0.97, "HSE06": 0.966, "PBEsol": 0.989, "RPBE": 0.977}, "H#1···O#3": {"r²SCAN": 2.103, "HSE06": 2.105, "PBEsol": 1.996, "RPBE": 2.078}}, "host_crystal": {"primitive_cell_Å": ["6.6346 0.0248 0.0275", "-1.6479 2.8543 0.0000", "1.6985 0.9806 8.6074"], "supercell_matrices": {"84 sites": [[1, 2, -1], [0, -2, -1], [-1, 2, 0]]}}, "run_times": ["r²SCAN relaxation, force constants and local modes, in VASP, in the small cell (85 atoms): 7,195 s on 16 vCPUs (AMD EPYC).", "HSE06 relaxation and displacements, in VASP, in the small cell (85 atoms): 3,623 s on 32 vCPUs (AMD EPYC).", "PBEsol relaxation and displacements, in VASP, in the small cell (85 atoms): 1,216 s on 16 vCPUs (AMD EPYC).", "RPBE relaxation and displacements, in VASP, in the small cell (85 atoms): 872 s on 16 vCPUs (AMD EPYC).", "r²SCAN single point at another spin, in VASP, in the small cell (85 atoms): 426 s on 16 vCPUs (Intel Xeon)."]}